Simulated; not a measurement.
{"formula": "LaIn7", "space_group": "Fm-3m", "property": "orbital make-up of the electronic states", "method": {"name": "r²SCAN, with Löwdin's projections of the states", "program": "our DFT code", "known_error": "In our tests on 61 crystals, our DFT code and VASP agreed within 0.05 eV on a centre and 1 point on a share nine times in ten, but another choice of orbitals often changes a share by 10 to 60% of itself, and typically moves a centre by 0.1 eV, or by 0.3 for an early metal's d and 0.7 for a metal's p."}, "notes": ["Our DFT code projects the states on free atoms' orbitals, made orthogonal by Löwdin's method, and our own script averages over energy, so counts and shares are approximate.", "A shell's centre is the mean energy of the middle 80% of its filled states, over all its element's atoms, and its marks are the means around their 10% and 90% points. Its count includes its share of the bonds, so a formally empty shell has one too.", "Energies are from the Fermi level, and states are counted down to −12 eV, or −17 for La 5d, In 5s and In 5p. A shell may have gaps between its marks, so its centre is a mean and needn't be a level. Weight in a distant band can pull a mark far out, and the centre too.", "Densities of states are of both spins, and are converged to about 5%, except beside narrow peaks and in dips. Those at the Fermi level are averaged over about 0.1 eV, so beside a steep edge they take in its tail.", "The rest of the states lies in shells that aren't named, such as most elements' outer s, or in no orbital, as between the atoms. Most metals' empty p shells aren't projected on, so their neighbours' counts and shares take in part of that weight.", "The d shell of La is wide enough to take in part of the neighbours' states, so its weight in the filled states and at the Fermi level can be too high.", "The f shell of La is empty in the free atom, so its count is mixed in from other states, and its weight in the filled states and at the Fermi level depends much on the projection.", "These states are calculated without spin–orbit coupling, which would split In 5p."], "structure": {"cell": {"a": 9.539}, "sites": [["La", "4a", 0, 0, 0], ["In", "4b", 0.5, 0.5, 0.5], ["In", "24d", 0, 0.25, 0.25]], "relaxed_in": "r²SCAN", "starting_structure": "a guess, made by putting other elements into a known structure and scaling its cell"}, "values": {"filled_shells": {"La 5d": {"electrons_per_atom": 2.5, "centre_eV": -2.15, "lower_mark_eV": -5.8, "upper_mark_eV": -0.4}, "La 4f": {"electrons_per_atom": 0.1, "centre_eV": -1.04, "lower_mark_eV": -3.8, "upper_mark_eV": -0.1}, "In 5s": {"electrons_per_atom": 1.3, "centre_eV": -4.72, "lower_mark_eV": -8.0, "upper_mark_eV": -1.3}, "In 5p": {"electrons_per_atom": 1.7, "centre_eV": -3.1, "lower_mark_eV": -7.2, "upper_mark_eV": -0.5}}, "states_at_the_fermi_level_per_eV_per_atom": 0.52, "mean_states_per_eV_per_atom_in_ranges_from_the_fermi_level": {"−1.5 to 0 eV": 0.51, "−0.3 to 0 eV": 0.5, "0 to 0.3 eV": 0.43, "0 to 1.5 eV": 0.59}, "shares_at_the_fermi_level_percent": {"In 5p": 54, "In 5s": 20, "La 5d": 19, "La 4f": 4, "the rest": 3}, "states_at_the_fermi_level_per_eV_per_atom_of_its_element": {"La 5d": 0.77, "La 4f": 0.17, "In 5s": 0.12, "In 5p": 0.32}}, "ground_state": {"method": "r²SCAN", "program": "our DFT code", "energy_above_hull_meV_per_atom": 61, "magnetic_order": "none"}, "notes_on_the_results": {"notes": ["Within 1.5 eV of the Fermi level the density of states, per eV and atom and averaged over about 0.1 eV, is highest (0.82) at +0.40 eV. Within 1.5 eV of the Fermi level it is lowest (0.37) at −0.65 eV."]}, "run_times": {"this_property": ["Our DFT code, r²SCAN single point with density of states (8 atoms, 7×7×7 k-mesh, 12×12×12 k-mesh for the density of states): 32 s on 4 vCPUs (AMD EPYC)."]}}